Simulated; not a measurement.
{"property": "ideal shear strength", "host": "RuSi", "host_structure": "B2", "load": "shear on (1 1 0) along [1 -1 1]", "series": ["Ideal strengths of B2 RuSi", "The ideal strength of B2 crystals in shear on (1 1 0) along [1 -1 1]"], "definition": "The crystal's (1 1 0) planes, whose normal is z, are sheared evenly towards [1 -1 1], which is x, with its atoms and the other five stresses relaxed. The ideal strength is the first peak of the true stress against the engineering strain, along a path that keeps the cell's periodicity and the symmetry that the load leaves. It is an upper bound for a crystal with no defects, and real ones usually fail far below it.", "method": "r²SCAN, PBEsol and RPBE each relaxed the crystal and followed its own path, in VASP 6.6.1 (a patched build), in a cell of 2 atoms with 6,750 k-points and Methfessel–Paxton smearing of 0.2 eV. All values are from plane waves to 600 eV and the PAW datasets Ru_sv_GW and Si. Stresses were corrected for the basis's Pulay stress. An optimiser of ours relaxed whatever the load's symmetry leaves free, until what was left should change the stress by about 1% or 0.02 GPa, though a point, even the peak, can be some 6% high where the crystal is about to give way. The highest point was then nudged, within that symmetry, and relaxed again more tightly. A fall of under 2% or 0.12 GPa isn't counted as a peak. The peak is the highest calculated point, so its strain can be off by half a step, and its stress can be about 2% low. The runs had no spin, and at the highest stress a start from parallel moments found no lower state. r²SCAN's path was tested near its highest stress, and further back if it was unstable there. The test took the phonons by finite displacements (Phonopy), at the 16 wavevectors of a supercell of 32 atoms with 152 k-points, and long waves in every direction from the elastic constants under that stress. It misses instabilities at other wavevectors, and any that has healed by that strain. Wavevectors are in the conventional cell's reciprocal vectors. A long wave's stiffness isn't given where a phonon at Γ is imaginary. There is no spin–orbit coupling, zero-point motion or temperature.", "known_errors": "On the cases calculated so far, the main method missed its check against published measurements, most of them taken from abstracts or at second hand: a crystal's lowest limit in shear differed from the stress at an indenter's first pop-in by 38% (1.9 GPa) at the median of 22 crystals, and was the higher in 12, and the order was right in 83% of the pairs whose measurements differ by over 30%. In a sample of cases, a finer k-mesh with less smearing moved most peaks by under 1%, but several metals' by up to 7%. Where a curve pauses, the mesh can also decide whether that pause counts as the first peak, and so change the value severalfold. Single points in a second code, our DFT code, on the same structures gave most peak stresses within 2%, and all over 1 GPa within 6%. A metal's first slope is less certain than its peak. ", "peak_stress_GPa": {"r2SCAN": 19.0, "PBEsol": 18.6, "RPBE": 16.2}, "agreement": "The methods span 2.8 GPa, or 16% of their mean size.", "strain_at_the_peak_percent": {"r2SCAN": 19.8, "PBEsol": 19.7, "RPBE": 21.0}, "how_the_path_ends": {"r2SCAN, PBEsol and RPBE": "The stress passes through a smooth peak."}, "earlier_instability": "In r²SCAN the path becomes unstable at about 12.2% strain and 15.6 GPa, which is 82% of its highest stress, by a soft phonon at q = (0, 0.5, 0.5). Beyond that the crystal would leave this path. It may fail there, or turn into a less symmetric form that carries more, which wasn't followed.", "peak_stress_over_modulus_under_this_load_r2SCAN": 0.148, "unstrained_crystal": {"space_group": "Pm-3m (221)", "conventional_cell_to_which_the_indices_refer": {"r2SCAN": {"a_ang": 2.913}, "PBEsol": {"a_ang": 2.911}, "RPBE": {"a_ang": 2.948}}, "modulus_under_this_load_from_the_elastic_constants_r2SCAN_GPa": 128, "the_same_from_a_parabola_through_the_path's_first_three_points_r2SCAN_GPa": 124, "structure_r2SCAN": {"cell_ang": [[1.682, 1.189, 2.06], [-1.682, -1.189, 2.06], [1.682, -2.379, 0.0]], "atoms_ang": ["Ru 0.000 0.000 0.000", "Si 0.841 -1.189 2.060"]}}, "path_r2SCAN": {"columns": ["strain_percent", "stress_GPa", "energy_meV_per_atom", "volume_change_percent", "strain_along_z_percent", "the_Ru–Si_bond_that_stretches_most_ang"], "rows": ["0.0 | 0.0 | 0.0 | 0.0 | 0.0 | 2.523", "1.4 | 1.79 | 1.0 | 0.0 | 0.0 | 2.54", "3.5 | 4.68 | 6.1 | 0.1 | 0.1 | 2.565", "7.0 | 9.69 | 25.6 | 0.4 | 0.5 | 2.61", "10.5 | 14.1 | 58.1 | 1.0 | 1.2 | 2.663", "14.0 | 17.1 | 100.8 | 1.6 | 2.3 | 2.72", "17.5 | 18.8 | 149.7 | 2.3 | 3.5 | 2.775", "19.8 | 19.0 | 182.9 | 2.8 | 4.4 | 2.812", "21.0 | 18.9 | 201.1 | 3.1 | 4.9 | 2.832", "22.8 | 18.6 | 226.5 | 3.4 | 5.7 | 2.86", "24.5 | 18.1 | 251.5 | 3.8 | 6.3 | 2.886"]}, "tests_of_stability_r2SCAN": {"columns": ["strain_percent", "lowest_phonon", "stiffness_of_the_softest_long_wave_GPa"], "rows": ["10.5 | 2.00 THz at q = (0, 0.5, 0.5) | 64.5", "14.0 | 2.02i THz at q = (0, 0.5, 0.5) | –", "17.5 | 3.31i THz at q = (0, 0.5, 0.5) | –"]}, "path_PBEsol_strain_percent_and_stress_GPa": "0.0 0.0; 1.4 1.8; 3.5 4.69; 7.0 9.61; 10.5 13.9; 14.0 16.8; 17.5 18.4; 19.7 18.6; 21.0 18.5; 22.8 18.2; 24.5 17.7", "path_RPBE_strain_percent_and_stress_GPa": "0.0 0.0; 1.4 1.58; 3.5 4.05; 7.0 8.29; 10.5 12.1; 14.0 14.6; 17.5 16.0; 21.0 16.2; 22.8 15.9; 24.5 15.5", "at_the_highest_stress_r2SCAN": {"space_group": "P-1 (2)", "stresses_xx_yy_zz_yz_xz_xy_GPa_tension_positive": [-0.01, -0.01, -0.02, -0.01, 19.0, -0.01], "bonds_in_the_cell_with_their_lengths_unstrained_and_here_ang": ["2 Ru–Si: 2.52 to 2.81", "1 Ru–Ru: 2.91 to 3.16", "1 Si–Si: 2.91 to 3.16", "1 Ru–Ru: 2.91 to 2.90", "1 Si–Si: 2.91 to 2.90", "2 Ru–Si: 2.52 to 2.51", "2 Ru–Si: 2.52 to 2.49", "1 Ru–Ru: 2.91 to 2.81", "1 Si–Si: 2.91 to 2.81", "2 Ru–Si: 2.52 to 2.43"], "structure": {"cell_ang": [[2.059, 1.057, 2.151], [-1.245, -1.317, 2.151], [1.672, -2.374, 0.0]], "atoms_ang": ["Ru 0.000 0.000 0.000", "Si 1.243 -1.317 2.151"]}}, "run_times": ["r²SCAN relaxation of the crystal, in VASP (2 atoms): 210 s on 16 vCPUs (AMD EPYC).", "r²SCAN relaxations along the path, in VASP, 3 runs (2 atoms): 1,049 to 1,734 s each on 16 vCPUs (AMD EPYC).", "r²SCAN single point at the peak, and a trial of moments, in VASP (2 atoms): 796 s on 16 vCPUs (Intel Xeon).", "r²SCAN phonons and stiffness of the unstrained crystal, in VASP (32 atoms): 1,200 s on 32 vCPUs (AMD EPYC).", "r²SCAN phonons and stiffness of the strained crystal, in VASP, 3 runs (32 atoms): 7,576 to 11,122 s each on 32 vCPUs (AMD EPYC).", "PBEsol relaxation of the crystal, in VASP (2 atoms): 18 s on 16 vCPUs (AMD EPYC).", "PBEsol relaxations along the path, in VASP, 2 runs (2 atoms): 481 to 1,345 s each on 16 vCPUs (AMD EPYC).", "RPBE relaxation of the crystal, in VASP (2 atoms): 32 s on 16 vCPUs (AMD EPYC).", "RPBE relaxations along the path, in VASP, 2 runs (2 atoms): 840 to 1,368 s each on 16 vCPUs (AMD EPYC)."]}